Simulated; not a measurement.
{"reaction": "Ru(C6H6) + PH3 → RuH(C6H6)(PH2)", "what": "Oxidative addition in the gas: the metal inserts into the P–H bond of PH3.", "abbreviations": {"C6H6": "benzene, C6H6"}, "about": "One reaction of two uncharged molecules in the gas. The first is a precursor for atomic layer or chemical vapour deposition, a fragment of one or the product of its earlier exchanges, and the other a co-reactant, etchant, by-product or radical that it may meet. Such reactions run where doses overlap, and are only analogues of those on a surface. The reaction was listed by rule, so the same pair may react faster in another way, and its molecules may never have been made. Each is taken as a monomer, though some, such as BH3 and many of Al's, dimerise. Formulas show which atoms are joined, and no multiple bonds.", "method": {"program": "PySCF 2.15.1, in Gaussian basis sets with density fitting. Elements beyond Kr have scalar-relativistic core potentials, and lighter ones no relativity.", "search": "The learned potential OrbMol-v2 searched each molecule's shapes, conformers and spins. It sought the path from random guesses with the bonds half made, and by drawing the free molecules together, and followed each saddle down on both sides. Isomers of one complex are taken to interconvert freely.", "structures": "The lowest few forms of each molecule and the lowest path's saddles were relaxed in ωB97X-D3(BJ), in def2-TZVP with def2-SVP on C and H. So were that path's intermediates, and the reactants' complex and the deepest one where the potential binds them by over 34 kJ/mol, in one whole spin. That functional also gave the harmonic vibrations (by finite differences), the dipoles, the Mayer bond orders and the Hirshfeld charges, whose free atoms are spherical, spin-restricted Hartree–Fock ones. A structure that is marked as repeated is ωB97X-V's instead, as are its vibrations.", "energies": "Single points on those structures in def2-TZVPD, with no counterpoise correction. ωB97M-V is the main method, and each molecule has the spin that is lowest in it. Open shells are unrestricted, and so is a singlet saddle, pair's complex or molecule with a partly filled d shell, where ωB97X-D3(BJ) finds that lower. Those states were tested for stability only in that functional, from which the others start. The d⁰ molecules of Cr, Ru and Os were tested too, unless a doubt says otherwise, but are taken as open shells only where all four functionals prefer that by 8 kJ/mol or more, since exact exchange favours it. Other singlet molecules are restricted and untested. r²SCAN has no exact exchange, and usually puts barriers too low. Spin–orbit coupling is left out, but for the levels of free O, OH and halogen atoms, which are from separate first-order PBE0 runs in our DFT code.", "CCSD(T)": "On restricted Hartree–Fock orbitals with a frozen core, in def2-TZVPP, plus MP2's change on going to def2-QZVPP. It isn't extrapolated to a complete basis. Transition metals' outer s and p shells, and the d shells of Ga to Br and In to I, are correlated in these valence bases with no counterpoise correction, which overbinds their saddles and complexes (by up to 26 kJ/mol, or 39%, in a few tests in MP2).", "thermal_terms": "Ideal gases at 1 bar, of rigid rotors with unscaled harmonic vibrations, each in one conformer. The entropy of modes under about 100 cm⁻¹ is damped by Grimme's formula. All the methods share these terms.", "rates": "Transition-state theory from the free reactants over each saddle, with Eckart's tunnelling. That is in series with their meeting, as hard spheres 5 Å across, and with the products' parting, by detailed balance with such a meeting (or for a single product, with its falling apart at kT/h). They're forward rates, in the limit of high pressure, with any complex in a steady state. An error of 10 kJ/mol changes one eightfold at 300 °C. The shared entropies' error can be tenfold too, and isn't in the spread."}, "known_errors": ["Against measurements on small molecules, ωB97M-V missed three of our five marks. Its reaction enthalpies are off by 7 kJ/mol on average (8%) in 27 cases with no transition metal, which passed, and by 20 (24%) in 14 with one, which missed. Its 16 rates of abstraction are off threefold on average, which passed. Its 12 other rates are off twentyfold, and their changes between like cases by 106%, which missed. The worst are its only two of transition metals: Ti(NMe2)4 with NH3 is ten million times too slow, for no known reason, and Fe(CO)4 with H2, which changes spin, 20,000 times too fast. Its 20 activation energies are off by 7 kJ/mol (42%), which missed. In that order CCSD(T), which lacks that Ti case, is off by 6%, 16%, elevenfold, eightfold and 21%. Four more cases have no calculated rate. Nearly all the rates are of silanes and germanes, and none is of Mo, W, Ru, Rh or Ir, nor of an exchange between centres, a silylation, an addition to an oxo or a transfer of O.", "In 47 random cases with a rate, most of them small, a separate search from other random starts gave one over ten times higher in 1 (2%), by 300,000 times, and over ten times lower in 2.", "DFT refines only the potential's lowest saddle for a stage, unless that fails. "], "molecules": {"Ru(C6H6)": {"repeated": "So it was repeated in ωB97X-V, which gave any structure and vibrations here. ", "spin": "triplet", "other_spins_over_it_kJ_mol": {"singlet, as one determinant that mixes spins (⟨S²⟩ is 1.01 in ωB97M-V), so the pure spin's gap can be twice this": {"ωB97M-V": 33.9, "PW6B95-D3(BJ)": 31.0, "PBE0-D3(BJ)": 33.7, "r²SCAN-D4": 37.4}}, "charges_e": ["Ru +0.20"], "dipole_D": 0.64, "symmetry_number": 6}, "PH3": {"spin": "singlet", "reacting_bonds": ["P–H 1.42 Å, order 0.98"], "charges_e": ["P +0.02"], "dipole_D": 0.72, "symmetry_number": 3}, "RuH(C6H6)(PH2)": {"spin": "singlet", "reacting_bonds": ["Ru–P 2.13 Å, order 1.48", "Ru–H 1.61 Å, order 0.81"], "charges_e": ["Ru +0.17"], "dipole_D": 2.96, "symmetry_number": 1}}, "the_parted_bond_in_the_product": "P–H 2.33 Å, order 0.13", "reaction_enthalpy_at_298_K_kJ_mol": {"ωB97M-V": -197.6, "PW6B95-D3(BJ)": -206.2, "PBE0-D3(BJ)": -217.0, "r²SCAN-D4": -250.8, "CCSD(T)": -243.3, "range": "53.2 kJ/mol, 24% of their mean size", "signs": "agree"}, "of_which_zero_point_kJ_mol": 11.1, "reaction_entropy_at_298_K_J_mol_K": -152.2, "ωB97M-V_reaction_free_energy_at_1_bar_kJ_mol": {"100 °C": -140.3, "200 °C": -124.6, "300 °C": -109.0, "400 °C": -93.4}, "paths": [{"whole_spin": "singlet", "tries": 120, "path": "The lowest found. A lower one may exist.", "stages": [{"imaginary_mode_cm-1": "176i", "enthalpy_over_the_free_reactants_at_298_K_kJ_mol": {"ωB97M-V": -103.5, "PW6B95-D3(BJ)": -110.5, "PBE0-D3(BJ)": -116.6, "r²SCAN-D4": -136.0, "CCSD(T)": -132.2, "range": "32.5 kJ/mol, 27% of their mean size", "signs": "agree"}, "of_which_zero_point_kJ_mol": 8.2, "entropy_at_298_K_J_mol_K": -155.5, "parting": ["P–H 1.46 Å, order 0.84"], "forming": ["Ru–P 2.14 Å, order 1.15", "Ru–H 2.24 Å, order 0.14"], "charge_on_the_first_reactants_atoms_e": 0.03, "structure_Å": "Ru 0.00 0.00 0.00; C -0.28 -1.07 1.97; H 0.07 -2.05 2.31; C 0.51 0.09 2.14; H 1.51 0.00 2.58; C 0.05 1.39 1.76; H 0.69 2.26 1.93; C -1.19 1.54 1.11; H -1.56 2.52 0.80; C -1.92 0.35 0.79; H -2.84 0.43 0.20; C -1.49 -0.94 1.25; H -2.09 -1.82 1.01; P 0.31 -0.40 -2.08; H 0.58 -1.59 -2.81; H 0.34 0.43 -3.24; H 1.63 -0.12 -1.52"}]}, {"whole_spin": "triplet", "tries": 80, "path": "The lowest found. A lower one may exist.", "stages": [{"repeated": "So it was repeated in ωB97X-V, which gave any structure and vibrations here.", "no_saddle_in_DFT": "On the potential the free reactants can fall together into the product with no barrier. ωB97X-V single points at 19 places on that approach, from +0 to -105 kJ/mol over those molecules in their lowest spins (with the zero of the first run), rise by 6 kJ/mol, so there may be a barrier of up to about that, but a search from their top found no saddle of this reaction."}], "lowest_complexes_found": [{"what": "the reactants' complex", "enthalpy_over_the_free_reactants_at_298_K_kJ_mol": {"ωB97M-V": -138.4, "PW6B95-D3(BJ)": -141.2, "PBE0-D3(BJ)": -155.5, "r²SCAN-D4": -173.6, "range": "35.2 kJ/mol, 23% of their mean size", "signs": "agree"}, "entropy_at_298_K_J_mol_K": -130.9, "parting": ["P–H 1.42 Å, order 0.94"], "forming": ["Ru–P 2.29 Å, order 0.87", "Ru–H 3.22 Å, order 0.00"], "charge_on_the_first_reactants_atoms_e": -0.03, "spin_on_them": 1.82}]}], "rates": {"whole_spin": "triplet", "no_saddle": "The methods enter only by the reaction's free energy, so their agreement says nothing of the rate's error.", "°C": [100, 200, 300, 400], "log10_rate_constant_cm3_per_molecule_and_s": {"hard spheres": [-9.4, -9.3, -9.3, -9.3]}, "ωB97M-V_log10_chance_per_collision": [0.0, 0.0, 0.0, 0.0], "ωB97M-V_limited_at_300_°C_by": "the reactants' meeting, so this is only a ceiling, and the need to line up can make the real rate far lower"}, "doubts": ["A single product has to lose its energy in collisions, so at a reactor's low pressure the rate can be far lower, or the product may fall apart in another way.", "Some of these results are doubtful; see the notes after them."], "notes_on_the_results": {"doubts": ["A stage of the triplet path has no saddle in DFT, and its rate takes that stage to be no bottleneck.", "The rate is the triplet path's, which the products in their lowest spins can reach only by a change of spin. That crossing wasn't calculated, and can make it far slower, unless they can first form in that spin at little cost."]}, "run_times": ["search over shapes, conformers and spins, with the learned potential OrbMol-v2, 3 runs (4 to 17 atoms): 14 to 73 s each on 4 vCPUs (AMD EPYC, Intel Xeon).", "ωB97X-D3(BJ) relaxations and vibrations, and single points in four functionals, in PySCF, 2 runs (13 to 17 atoms): 1,203 to 1,328 s each on 8 vCPUs (AMD EPYC).", "ωB97X-D3(BJ) relaxations and vibrations, and single points in four functionals, in PySCF (4 atoms): 21 s on 4 vCPUs (AMD EPYC).", "search for a reaction's path, with the learned potential OrbMol-v2, 2 runs (17 atoms): 516 to 524 s each on 16 vCPUs (AMD EPYC, Intel Xeon).", "ωB97X-D3(BJ) saddle search and vibrations, and single points in four functionals, in PySCF (17 atoms): 1,105 s on 8 vCPUs (AMD EPYC).", "CCSD(T) in a triple-zeta basis, and MP2 in that and a quadruple-zeta one, in PySCF, 3 runs (13 to 17 atoms): 3,136 to 8,299 s each on 32 vCPUs (AMD EPYC, Intel Xeon).", "ωB97X-D3(BJ) single points along a path, and a saddle search from its top, in PySCF (17 atoms): 2,434 s on 8 vCPUs (AMD EPYC).", "ωB97X-V single points along a path, and a saddle search from its top, in PySCF (17 atoms): 6,553 s on 32 vCPUs (Intel Xeon).", "ωB97X-D3(BJ) relaxation of a complex, its vibrations, and single points in four functionals, in PySCF (17 atoms): 1,639 s on 8 vCPUs (AMD EPYC).", "ωB97X-V relaxations and vibrations, and single points in four functionals, in PySCF (13 atoms): 893 s on 16 vCPUs (AMD EPYC).", "CCSD(T) in a triple-zeta basis, and MP2 in that and a quadruple-zeta one, in PySCF (4 atoms): 7 s on 4 vCPUs (AMD EPYC)."]}